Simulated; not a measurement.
{"material": "R-3m RbPrSe₂(0001) on C2/c ZrMo₂O₈(20-1)", "family": "junctions of semiconductors and insulators", "design": {"substrate": "ZrMo2O8", "film": "RbPrSe2", "fit": 1}, "method": "One abrupt interface between two stoichiometric slabs in vacuum, at 0 K, with the film strained to the substrate. Indices are on the axes of each space group's standard setting. Each crystal was relaxed beforehand in r²SCAN+rVV10 in VASP. The learned potential PET-MAD ranked its faces and endings, and with D3 chose the arrangement, and but for magnetic metals and some other magnets set the film's thinning and inner displacements and each slab's far face, which DFT holds as they are. r²SCAN+rVV10 in our DFT code (PAW, 480 eV, dipole correction) relaxed up to 6 Å on each side of the interface, and the same atoms of each slab alone, for up to three pairs of endings. The values are those of the pair with the highest work of separation less the cost of its two cuts, which is the potential's less what the bare slabs gain in DFT. Band edges are those of the unstrained bulk crystals in HSE06, plus any spin–orbit shift from r²SCAN in VASP, lined up by the atoms' potentials in each slab's middle, and followed to the interface along any field there.", "check_against_measurements": {"summary": "The valence offsets were compared with published measurements on 103 pairs, whatever face was measured, and the conduction offsets on 40, many of them derived from measured gaps. They were 0.91 and 0.93 eV off (root mean square). Half of the valence offsets were within 0.38 eV, but 19 missed by over 1 eV, and the worst by 3.9 eV. Sorted afterwards, those with a face that is said to be made neutral by a partly filled plane, or with a warning of a field, did no better than predicting no change, and those with a gap of over 6 eV were about 1.2 eV off. The work and the dipole are unchecked. About a fifth of the library was added after this comparison: most of its magnets, ordered alloys and semimetals, every crystal of over 24 atoms, and those with Pr, Nd or a noble gas.", "properties": {"valence offset": {"bar": "missed, with a mean error in a change of 0.92 eV, against a bar of 0.35 and 1.76 for predicting no change", "least_change_taken_as_resolved": "0.95 eV"}, "conduction offset": {"bar": "missed, with a mean error in a change of 0.70 eV, against a bar of 0.35 and 1.42 for predicting no change", "least_change_taken_as_resolved": "0.95 eV"}}}, "warnings": ["The 4f electrons of Pr are held in the core, as for a trivalent atom, by pslibrary's PAW files with an added f projector that was set by agreement with VASP.", "In real RbPrSe₂, 4f levels can lie inside this gap, which may then be narrower, and neither code has them.", "Nothing tests how far the two crystals would react in time, or whether this interface could be grown. Other faces, endings or oxygen contents can give very different values."], "caution": "Some of these results are doubtful; see the notes after them.", "substrate": {"formula": "ZrMo2O8", "space_group": "C2/c", "lattice_lengths_A": [11.479, 7.852, 7.46], "face": "(20-1)", "cells_in_the_ending": 1, "outer_planes_before_relaxing": "O, O₃ at 0.6 Å, Mo at 0.9 Å, Zr at 1.4 Å (the cut goes through a plane of O₂, and leaves it partly filled, with O)", "on_the_relaxed_bare_face": "each element's outermost atom lies at a depth of 0.0 Å for O, 1.6 Å for Mo and 2.0 Å for Zr", "hse06_gap_eV": 4.33, "r2scan_rvv10_gap_without_spin_orbit_coupling_eV": 3.3, "spin_orbit_coupling_included": true, "bare_ionisation_energy_eV": 9.42, "bare_electron_affinity_eV": 5.09}, "film": {"formula": "RbPrSe2", "space_group": "R-3m", "lattice_lengths_A": [4.378, 4.378, 23.768], "face": "(0001)", "cells_in_the_ending": 2, "outer_planes_before_relaxing": "Rb, Se₂ at 2.3 Å", "on_the_relaxed_bare_face": "each element's outermost atom lies at a depth of 0.0 Å for Rb, 2.0 Å for Se and 3.5 Å for Pr", "note": "The lattice lengths are the unstrained crystal's, and the bare levels the strained film's.", "hse06_gap_eV": 2.51, "r2scan_rvv10_gap_without_spin_orbit_coupling_eV": 2.19, "spin_orbit_coupling_included": true, "bare_ionisation_energy_eV": 2.46, "bare_electron_affinity_eV": -0.06}, "fit": "6 cells of RbPrSe₂(0001) on 2 of ZrMo₂O₈(20-1), with [1-100] along [010], in 102.8 Å² and 226 atoms; the film is strained by +3.6% and −0.3% in the plane and −1.4% along its normal", "values": {"valence_offset_eV": 3.91, "conduction_offset_eV": 2.09, "work_of_separation_J_per_m2": 0.34, "shortest_distance_across_A": 2.8, "interface_dipole_eV": -3.06, "alignment": "staggered (type II), with the lower conduction edge in ZrMo₂O₈ and the higher valence edge in RbPrSe₂"}, "standard_errors": {"valence_offset_eV": 0.2, "conduction_offset_eV": 0.2, "interface_dipole_eV": 0.2}, "definitions": {"valence_offset_eV": "The film's valence edge less the substrate's.", "conduction_offset_eV": "The film's conduction edge less the substrate's.", "work_of_separation_J_per_m2": "The energy to part the interface into two relaxed slabs, with the film still strained.", "shortest_distance_across_A": "The shortest distance between an atom of the substrate and one of the film.", "interface_dipole_eV": "How far joining raises the film's levels against the substrate's, from where a common vacuum level puts them.", "standard_errors": "Rough allowances for tied endings, a field in a slab, charge in r²SCAN's bands or a semimetal's gap on the k-mesh. They aren't statistical, and leave out the method's own error."}, "search": ["the learned potential PET-MAD, with D3's dispersion, relaxed 32 placings, and has a work of separation of 0.65 J/m² for this one", "ZrMo₂O₈ ends, before relaxing and in one cell of its face, in O, O₃ at 0.6 Å, Mo at 0.9 Å, Zr at 1.4 Å (the cut goes through a plane of O₂, and leaves it partly filled, with O)", "RbPrSe₂(0001) is made neutral by a partly filled outer plane, and ends, before relaxing and in 2 cells of its face, in Rb, Se₂ at 2.3 Å", "the potential has no spin, and was given La in place of Pr"], "other_endings": [], "bonding": "shortest distance across 2.80 Å (Rb–O, the film's atom first); contacts within 1.17 times their covalent radii and 0.7 Å of both atoms' shortest: Rb–O 6.8 per nm² at 2.80–3.30 Å", "structure": {"cell_A": [[4.038, 6.735, 0.0], [-11.233, 6.735, 0.0], [0.0, 0.0, 57.6]], "symbols": "O O O O Mo Zr Mo O O O O O O O O Mo Zr Mo O O O O O O O O Mo Zr Mo O O O O O O O O Mo Zr Mo O O O O O O O O Mo Zr Mo O O O O O O O O Mo Zr Mo O O O O O O O O Mo Zr Mo O O O O O O O O Mo Zr Mo O O O O O O O O Mo Zr Mo O O O O O O O O Mo Zr Mo O O O O O O O O Mo Zr Mo O O O O O O O O Mo Zr Mo O O O O O O O O Mo Zr Mo O O O O O O O O Mo Zr Mo O O O O Rb Se Se Pr Pr Se Se Rb Rb Se Se Pr Pr Se Se Rb Rb Se Se Pr Pr Se Se Rb Rb Se Se Pr Pr Se Se Rb Rb Se Se Pr Pr Se Se Rb Rb Se Se Pr Pr Se Se Rb Rb Se Se Pr Pr Se Se Rb Rb Se Se Pr Pr Se Se Rb Rb Se Se Pr Pr Se Se Rb", "substrate_atoms": 154, "positions_from_the_learned_potential_A": [[0.93, 1.63, 6.51], [-4.67, 7.06, 7.8], [0.95, 5.08, 7.32], [-7.25, 11.38, 7.06], [2.72, 5.35, 7.97], [-0.74, 5.11, 8.41], [0.84, 1.68, 8.18], [-0.65, 3.04, 8.52], [-9.68, 6.69, 8.75], [-9.17, 9.53, 8.61], [-7.96, 11.88, 9.69], [0.58, 5.87, 9.71], [-6.53, 8.57, 10.12], [-1.76, 4.48, 10.18], [-0.06, 1.36, 10.19], [-1.48, 2.63, 10.43], [-3.09, 6.2, 10.92], [0.74, 6.07, 11.51], [-8.76, 6.74, 11.59], [2.49, 6.57, 11.8], [0.6, 4.53, 12.13], [-1.34, 2.56, 12.2], [-6.87, 11.42, 12.37], [-8.78, 9.54, 12.88], [-10.68, 7.45, 12.92], [-7.05, 7.29, 13.08], [-8.92, 7.91, 13.31], [-5.08, 7.81, 13.72], [-6.79, 11.21, 14.14], [3.01, 5.83, 14.37], [-6.36, 9.44, 14.52], [-1.82, 5.37, 14.57], [-8.7, 7.94, 15.07], [-0.19, 1.96, 15.14], [0.58, 4.54, 15.65], [-6.12, 7.2, 15.69], [-7.86, 10.81, 15.84], [1.94, 5.43, 16.07], [-7.39, 8.83, 16.49], [0.04, 1.99, 16.9], [-5.43, 9.35, 17.14], [-9.43, 9.19, 17.29], [-0.1, 0.37, 17.33], [2.02, 5.22, 17.84], [-7.56, 7.26, 17.9], [-1.84, 5.38, 18.41], [-7.34, 10.03, 18.45], [-0.11, 3.13, 18.6], [-1.98, 3.75, 18.84], [1.85, 3.65, 19.25], [-7.49, 7.05, 19.67], [-8.92, 8.41, 19.9], [0.58, 5.28, 20.05], [-6.12, 7.94, 20.09], [-1.84, 3.77, 20.62], [-8.25, 11.19, 20.9], [-0.1, 0.33, 20.64], [0.71, 2.98, 21.2], [-0.92, 6.64, 21.41], [-10.14, 7.91, 21.43], [-0.51, 4.56, 21.97], [-8.12, 11.06, 22.66], [1.28, 5.05, 23.02], [-2.51, 5.22, 22.92], [-8.24, 9.41, 22.95], [-10.37, 7.51, 23.18], [-0.82, 3.1, 23.44], [-6.11, 7.89, 24.09], [-0.66, 5.99, 25.01], [-8.06, 11.93, 24.55], [1.3, 5.91, 25.0], [-2.54, 6.54, 24.54], [-0.32, 2.46, 25.07], [-1.5, 2.99, 26.18], [0.41, 0.8, 25.67], [1.01, 3.55, 25.39], [1.6, 5.81, 26.68], [-2.67, 8.37, 6.51], [2.96, 7.06, 7.8], [-6.68, 5.08, 7.32], [-3.66, 4.65, 7.06], [-4.92, 5.35, 7.97], [-8.38, 5.11, 8.41], [-2.76, 8.42, 8.18], [-4.25, 9.78, 8.52], [-2.04, 6.69, 8.75], [-1.53, 9.53, 8.61], [-4.37, 5.14, 9.69], [-7.06, 5.87, 9.71], [-2.93, 1.84, 10.12], [-5.36, 11.22, 10.18], [-3.66, 8.1, 10.19], [-5.08, 9.37, 10.43], [-6.69, 12.93, 10.92], [-6.89, 6.07, 11.51], [-1.12, 6.74, 11.59], [-5.14, 6.57, 11.8], [-7.04, 4.53, 12.13], [-4.94, 9.29, 12.2], [-3.27, 4.68, 12.37], [-1.14, 9.54, 12.88], [-3.04, 7.45, 12.92], [0.59, 7.29, 13.08], [-1.28, 7.91, 13.31], [-1.49, 1.08, 13.72], [-3.19, 4.48, 14.14], [-4.62, 5.83, 14.37], [-2.76, 2.71, 14.52], [-5.42, 12.1, 14.57], [-1.06, 7.94, 15.07], [-3.78, 8.7, 15.14], [-7.06, 4.54, 15.65], [1.52, 7.2, 15.69], [-4.26, 4.07, 15.84], [-5.69, 5.43, 16.07], [0.24, 8.83, 16.49], [-3.56, 8.73, 16.9], [-1.83, 2.62, 17.14], [-1.8, 9.19, 17.29], [-3.7, 7.1, 17.33], [-5.61, 5.22, 17.84], [0.07, 7.26, 17.9], [-5.44, 12.11, 18.41], [-3.74, 3.29, 18.45], [-3.71, 9.86, 18.6], [-5.58, 10.49, 18.84], [-5.78, 3.65, 19.25], [0.15, 7.05, 19.67], [-1.28, 8.41, 19.9], [-7.06, 5.28, 20.05], [1.52, 7.94, 20.09], [-5.35, 10.51, 20.61], [-4.48, 4.51, 20.8], [-3.74, 7.16, 21.18], [-2.74, 9.79, 21.19], [-8.62, 6.62, 21.36], [-2.34, 8.02, 21.52], [-4.06, 11.44, 21.95], [-4.31, 4.6, 22.55], [-6.13, 5.14, 22.78], [-6.3, 11.54, 22.83], [-4.24, 2.99, 23.02], [-2.18, 8.03, 23.35], [-4.25, 9.82, 23.32], [1.77, 7.5, 24.58], [-8.16, 5.88, 24.0], [-4.43, 5.68, 24.45], [-6.36, 6.29, 24.58], [-6.13, 12.67, 24.61], [-4.01, 9.77, 25.06], [-5.38, 10.77, 25.71], [-3.6, 8.07, 25.68], [-2.58, 10.67, 25.33], [-6.57, 6.44, 26.27], [-8.54, 9.47, 51.09], [-9.84, 7.29, 49.06], [1.52, 5.02, 49.1], [-7.13, 11.82, 47.51], [0.18, 2.79, 47.45], [-8.48, 9.57, 45.88], [2.9, 7.32, 45.88], [1.55, 5.06, 43.56], [-9.83, 7.31, 43.56], [0.2, 2.81, 41.24], [-7.14, 11.79, 41.24], [2.9, 7.31, 39.65], [-8.48, 9.55, 39.65], [1.56, 5.08, 38.06], [-9.82, 7.32, 38.06], [-7.14, 11.8, 35.74], [0.2, 2.82, 35.74], [-8.48, 9.56, 33.57], [2.93, 7.36, 33.54], [-9.82, 7.33, 31.82], [1.59, 5.12, 31.94], [-7.12, 11.83, 30.41], [0.3, 2.92, 30.38], [-8.33, 9.93, 27.8], [-1.05, 4.98, 51.09], [-2.35, 2.8, 49.06], [-2.22, 7.27, 49.1], [0.36, 7.33, 47.51], [-3.56, 5.03, 47.45], [-0.99, 5.08, 45.88], [-0.84, 9.57, 45.88], [-2.19, 7.31, 43.56], [-2.34, 2.82, 43.56], [-3.55, 5.05, 41.24], [0.34, 7.3, 41.24], [-0.85, 9.55, 39.65], [-1.0, 5.06, 39.65], [-2.19, 7.32, 38.06], [-2.33, 2.83, 38.06], [0.35, 7.31, 35.74], [-3.54, 5.06, 35.74], [-0.99, 5.07, 33.56], [-0.82, 9.61, 33.53], [-2.32, 2.83, 31.83], [-2.16, 7.37, 31.94], [0.37, 7.35, 30.43], [-3.47, 5.16, 30.36], [-0.81, 5.08, 28.12], [-4.79, 7.22, 51.09], [-6.1, 5.04, 49.06], [-5.96, 9.51, 49.1], [-3.38, 9.57, 47.51], [-7.3, 7.28, 47.45], [-4.73, 7.32, 45.88], [-4.58, 11.81, 45.88], [-5.94, 9.55, 43.56], [-6.09, 5.06, 43.56], [-7.29, 7.3, 41.24], [-3.4, 9.54, 41.24], [-4.59, 11.8, 39.65], [-4.74, 7.31, 39.65], [-5.93, 9.57, 38.06], [-6.08, 5.08, 38.06], [-3.39, 9.55, 35.74], [-7.28, 7.31, 35.74], [-4.74, 7.31, 33.55], [-4.56, 11.84, 33.53], [-6.08, 5.09, 31.82], [-5.92, 9.61, 31.93], [-3.38, 9.59, 30.41], [-7.25, 7.44, 30.35], [-4.77, 7.33, 28.22]], "relaxed_positions_A": [[0.93, 1.63, 6.51], [-4.67, 7.06, 7.8], [0.95, 5.08, 7.32], [-7.25, 11.38, 7.06], [2.72, 5.35, 7.97], [-0.74, 5.11, 8.41], [0.84, 1.68, 8.18], [-0.65, 3.04, 8.52], [-9.68, 6.69, 8.75], [-9.17, 9.53, 8.61], [-7.96, 11.88, 9.69], [0.58, 5.87, 9.71], [-6.53, 8.57, 10.12], [-1.76, 4.48, 10.18], [-0.06, 1.36, 10.19], [-1.48, 2.63, 10.43], [-3.09, 6.2, 10.92], [0.74, 6.07, 11.51], [-8.76, 6.74, 11.59], [2.49, 6.57, 11.8], [0.6, 4.53, 12.13], [-1.34, 2.56, 12.2], [-6.87, 11.42, 12.37], [-8.78, 9.54, 12.88], [-10.68, 7.45, 12.92], [-7.05, 7.29, 13.08], [-8.92, 7.91, 13.31], [-5.08, 7.81, 13.72], [-6.79, 11.21, 14.14], [3.01, 5.83, 14.37], [-6.36, 9.44, 14.52], [-1.82, 5.37, 14.57], [-8.7, 7.94, 15.07], [-0.19, 1.96, 15.14], [0.58, 4.54, 15.65], [-6.12, 7.2, 15.69], [-7.86, 10.81, 15.84], [1.94, 5.43, 16.07], [-7.39, 8.83, 16.49], [0.04, 1.99, 16.9], [-5.43, 9.35, 17.14], [-9.43, 9.19, 17.29], [-0.1, 0.37, 17.33], [2.02, 5.22, 17.84], [-7.56, 7.26, 17.9], [-1.84, 5.38, 18.41], [-7.34, 10.03, 18.45], [-0.11, 3.13, 18.6], [-1.98, 3.75, 18.84], [1.85, 3.65, 19.25], [-7.49, 7.05, 19.67], [-8.92, 8.41, 19.9], [0.58, 5.28, 20.05], [-6.12, 7.94, 20.09], [-1.82, 3.78, 20.61], [-8.24, 11.18, 20.87], [-0.1, 0.32, 20.63], [0.69, 2.96, 21.19], [-0.91, 6.63, 21.4], [-10.14, 7.89, 21.43], [-0.51, 4.57, 22.01], [-8.11, 11.04, 22.64], [1.31, 5.05, 22.97], [-2.48, 5.2, 22.92], [-8.27, 9.38, 22.9], [-10.38, 7.45, 23.15], [-0.79, 3.1, 23.44], [-6.16, 7.92, 23.94], [-0.6, 5.98, 24.95], [-8.04, 11.9, 24.52], [1.33, 5.92, 25.0], [-2.51, 6.57, 24.56], [-0.28, 2.45, 25.07], [-1.45, 2.98, 26.19], [0.45, 0.79, 25.64], [1.05, 3.55, 25.36], [1.62, 5.83, 26.67], [-2.67, 8.37, 6.51], [2.96, 7.06, 7.8], [-6.68, 5.08, 7.32], [-3.66, 4.65, 7.06], [-4.92, 5.35, 7.97], [-8.38, 5.11, 8.41], [-2.76, 8.42, 8.18], [-4.25, 9.78, 8.52], [-2.04, 6.69, 8.75], [-1.53, 9.53, 8.61], [-4.37, 5.14, 9.69], [-7.06, 5.87, 9.71], [-2.93, 1.84, 10.12], [-5.36, 11.22, 10.18], [-3.66, 8.1, 10.19], [-5.08, 9.37, 10.43], [-6.69, 12.93, 10.92], [-6.89, 6.07, 11.51], [-1.12, 6.74, 11.59], [-5.14, 6.57, 11.8], [-7.04, 4.53, 12.13], [-4.94, 9.29, 12.2], [-3.27, 4.68, 12.37], [-1.14, 9.54, 12.88], [-3.04, 7.45, 12.92], [0.59, 7.29, 13.08], [-1.28, 7.91, 13.31], [-1.49, 1.08, 13.72], [-3.19, 4.48, 14.14], [-4.62, 5.83, 14.37], [-2.76, 2.71, 14.52], [-5.42, 12.1, 14.57], [-1.06, 7.94, 15.07], [-3.78, 8.7, 15.14], [-7.06, 4.54, 15.65], [1.52, 7.2, 15.69], [-4.26, 4.07, 15.84], [-5.69, 5.43, 16.07], [0.24, 8.83, 16.49], [-3.56, 8.73, 16.9], [-1.83, 2.62, 17.14], [-1.8, 9.19, 17.29], [-3.7, 7.1, 17.33], [-5.61, 5.22, 17.84], [0.07, 7.26, 17.9], [-5.44, 12.11, 18.41], [-3.74, 3.29, 18.45], [-3.71, 9.86, 18.6], [-5.58, 10.49, 18.84], [-5.78, 3.65, 19.25], [0.15, 7.05, 19.67], [-1.28, 8.41, 19.9], [-7.06, 5.28, 20.05], [1.52, 7.94, 20.09], [-5.37, 10.51, 20.6], [-4.48, 4.5, 20.75], [-3.78, 7.12, 21.2], [-2.77, 9.82, 21.16], [-8.62, 6.6, 21.33], [-2.38, 7.99, 21.48], [-4.04, 11.4, 21.96], [-4.28, 4.63, 22.51], [-6.12, 5.15, 22.73], [-6.29, 11.51, 22.84], [-4.24, 3.03, 22.99], [-2.17, 8.0, 23.34], [-4.23, 9.81, 23.33], [1.82, 7.5, 24.56], [-8.16, 5.87, 23.95], [-4.43, 5.75, 24.34], [-6.35, 6.33, 24.49], [-6.11, 12.63, 24.64], [-3.96, 9.8, 25.07], [-5.34, 10.8, 25.69], [-3.59, 8.1, 25.68], [-2.53, 10.71, 25.3], [-6.53, 6.53, 26.18], [-8.54, 9.45, 51.1], [-9.85, 7.28, 49.06], [1.52, 5.01, 49.11], [-7.14, 11.8, 47.52], [0.18, 2.78, 47.46], [-8.48, 9.55, 45.88], [2.9, 7.31, 45.88], [1.54, 5.05, 43.56], [-9.84, 7.3, 43.56], [0.19, 2.8, 41.24], [-7.15, 11.77, 41.24], [2.89, 7.3, 39.65], [-8.49, 9.54, 39.65], [1.55, 5.06, 38.07], [-9.83, 7.31, 38.07], [-7.15, 11.79, 35.75], [0.2, 2.81, 35.75], [-8.48, 9.55, 33.47], [2.92, 7.35, 33.45], [-9.83, 7.33, 31.79], [1.58, 5.11, 31.88], [-7.12, 11.83, 30.31], [0.29, 2.9, 30.28], [-8.43, 9.83, 27.89], [-1.06, 4.96, 51.1], [-2.36, 2.79, 49.06], [-2.23, 7.26, 49.11], [0.35, 7.32, 47.52], [-3.57, 5.02, 47.46], [-0.99, 5.06, 45.88], [-0.85, 9.55, 45.88], [-2.2, 7.3, 43.56], [-2.35, 2.81, 43.56], [-3.55, 5.04, 41.24], [0.34, 7.28, 41.24], [-0.86, 9.54, 39.65], [-1.0, 5.05, 39.65], [-2.19, 7.31, 38.07], [-2.34, 2.82, 38.07], [0.34, 7.3, 35.75], [-3.55, 5.05, 35.75], [-1.0, 5.06, 33.46], [-0.83, 9.6, 33.43], [-2.32, 2.83, 31.79], [-2.17, 7.36, 31.87], [0.37, 7.34, 30.33], [-3.47, 5.14, 30.27], [-0.83, 5.08, 28.11], [-4.8, 7.21, 51.1], [-6.11, 5.03, 49.06], [-5.97, 9.5, 49.11], [-3.39, 9.56, 47.52], [-7.31, 7.27, 47.46], [-4.74, 7.31, 45.88], [-4.59, 11.8, 45.88], [-5.95, 9.54, 43.56], [-6.09, 5.05, 43.56], [-7.3, 7.28, 41.24], [-3.41, 9.53, 41.24], [-4.6, 11.79, 39.65], [-4.75, 7.3, 39.65], [-5.94, 9.55, 38.07], [-6.09, 5.06, 38.07], [-3.4, 9.54, 35.75], [-7.29, 7.3, 35.75], [-4.74, 7.3, 33.45], [-4.57, 11.83, 33.44], [-6.09, 5.08, 31.78], [-5.92, 9.6, 31.87], [-3.38, 9.59, 30.3], [-7.27, 7.42, 30.29], [-4.78, 7.33, 28.21]], "largest_force_eV_per_A": 0.032}, "notes_on_the_results": {"warnings": ["ZrMo₂O₈'s bare levels, and so the dipole, are those of its partly filled plane, and may be far from a real surface's. So may the line-up, where the crystals hardly bond.", "RbPrSe₂'s bare levels, and so the dipole, are those of its partly filled plane, and may be far from a real surface's. So may the line-up, where the crystals hardly bond.", "In r²SCAN's narrower gaps the two crystals' bands overlap, so charge that passes between them may make the offsets too small.", "The joined cell has rearranged, moving an atom of O in ZrMo₂O₈ by 1.6 Å, and another search could end elsewhere.", "Alone, the slab of ZrMo₂O₈ has rearranged, moving an atom of O by 1.6 Å, much as in the joined cell. Its bare levels are that slab's, and the work is measured against it."]}, "run_times": ["structure search with the learned potential PET-MAD and D3 (226 atoms): 1,038 s on 16 vCPUs (AMD EPYC).", "r²SCAN+rVV10 potentials and edges of a bulk crystal in our DFT code, 2 runs (4 to 22 atoms): 6 to 9 s each on 16 vCPUs (AMD EPYC).", "HSE06 band edges of a bulk crystal in our DFT code (22 atoms): 20 s on 60 vCPUs (AMD EPYC).", "HSE06 band edges of a bulk crystal in our DFT code (4 atoms): 21 s on 16 vCPUs (AMD EPYC).", "r²SCAN+rVV10 relaxation of a slab in our DFT code, 3 runs (72 to 226 atoms): 170 to 1,367 s each on 16 vCPUs (Intel Xeon).", "r²SCAN+rVV10 single point of a slab in our DFT code, 3 runs (72 to 226 atoms): 121 to 1,444 s each on 16 vCPUs (Intel Xeon)."]}